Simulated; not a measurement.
{"property": "cleavage with guests", "host": "Ru", "host_structure": "hcp", "plane": "(0 0 0 1)", "guest": "Li on Ru sites", "coverage": "3.95 per nm², which is 1 in 4 of the plane's own cells", "series": ["The cleavage of hcp Ru on (0 0 0 1), with guests on Ru sites, 1 in 4 cells", "The cleavage of hcp Ru on (0 0 0 1), with Li on Ru sites"], "definition": "The guests lie in an ordered sheet at the cut. The work of separation is the energy to part the crystal at a cut, per unit area, and so is the sum of the two new faces' energies. The rigid one moves the two sides apart with no atom relaxed, and the traction is its slope with the opening. The relaxed work's change for each guest is the guest's energy on the new face less that in the crystal, which is the segregation energy in Rice and Wang's theory of embrittlement. A negative one weakens the crystal. The number of guests is fixed, as in a fast fracture, and every cell is neutral. The relaxed work takes them from their lowest form in the crystal to their lowest on a face, and the rigid one parts the crystal as it has relaxed around them. The rigid values are those of one cut. The cut one layer further along, or one that leaves the guests on the other half, can be weaker. Other defects of the same atoms in the crystal, such as an interstitial guest beside a vacancy, weren't searched, and may be lower. The z axis is the plane's normal, so a slab's upper face is (0 0 0 1).", "method": "r²SCAN in VASP 6.6.1 (a patched build), on 32 sites that are 17.0 Å thick, in a cell of 5.41 × 5.41 Å at 60°, with about 12.5 Å of vacuum once they're apart. The learned potential PET-MAD ranked the plane's cuts, of which r²SCAN's lowest was taken, and searched the clean faces for a reconstruction in this cell. It then relaxed the guest from the faces' outermost Ru sites, and from each sort of Ru site in the crystal, in 22 relaxations. r²SCAN relaxed the lowest forms, and every value and structure here is DFT's. In the crystal the plane's lattice and the cell's lean were held, and its height relaxed on the coarser mesh, so the traction at no opening isn't quite zero. The guest was given no moment of its own in its relaxations. In the guest's relaxations, the host's own atoms were given moments only on a face whose clean form has some. Proposed forms in which a layer peels off, or a whole dense plane of a clean face slides onto other sites, were left out, since in a metastable crystal they begin another phase. The slab's middle, with 8 of its atoms, was held as in the crystal. The rest was relaxed on 25 k-points, and the energy is on 75 k-points, with Methfessel–Paxton smearing of 0.16 eV and, where its faces differ, a dipole correction. A relaxation had that only if the slab has a gap and its two vacuum levels differ by over 1 eV. The closed cell has the same points in the plane, and its cut was opened by lengthening its third vector, with fewer points along that as it opens, which can move the curve's tail by up to 3% of the work. All values are from plane waves to 600 eV and the PAW datasets Ru_sv_GW and Li_sv_GW. Stresses were corrected for the basis's Pulay stress. Moments, parallel on each face, were tried on any d elements among the atoms that lose bonds. A magnetic state is given if it's over 4 meV lower, so where moments are just setting in, a traction can be too high by a few per cent of the peak. PBEsol, RPBE and r²SCAN+rVV10 repeated the key energies, and the traction at r²SCAN's peak, as single points on its structures, strained to their own lattices, but for r²SCAN+rVV10, which is on r²SCAN's. The other functionals had the starting moments of r²SCAN's magnetic states, and tried no others. Bader's charges are from critic2. Neighbours are listed out to 3.22 Å, or to 1.22 times the nearest one's distance if that is more, and gaps are those on the k-mesh. There is no spin–orbit coupling, zero-point motion or temperature.", "known_errors": "On the cases calculated so far, the main method missed its check against published measurements, most of them taken from abstracts or at second hand: against solutes' measured enthalpies of segregation to elements' surfaces, the sign was right in 63 of 69. The size was off by 85% (0.33 eV) at the median of 30, and typically 1.7 times the measured one, and the order was right in 87% of the pairs whose measurements differ by over 30%. In a few tests, a finer k-mesh, a thicker slab or single points in a second code, our DFT code, moved a guest's change in the relaxed work by about 0.01 eV, or under 1% of its cell's work. A harder search of 9 random cases moved none by over 0.01 eV. Those forms are included, but a face, or a guest on a site, may have a lower one too. The changes in the rigid work and the traction depend far more on the guest's form, and on how it lies to the cut: with N in AlN, two equally low forms give the first as 0.0 and −1.0 eV. ", "change_in_the_relaxed_work_eV_per_guest": {"r2SCAN": -1.3, "PBEsol": -1.37, "RPBE": -1.17, "r2SCAN+rVV10": -1.42}, "agreement_on_that_change": "The methods agree on the sign. They span 0.25 eV, or 19% of their mean size.", "change_in_the_relaxed_work_percent": {"r2SCAN": -14.4, "PBEsol": -14.3, "RPBE": -14.9, "r2SCAN+rVV10": -13.8}, "change_in_the_rigid_work_eV_per_guest": {"r2SCAN": -1.16, "PBEsol": -1.23, "RPBE": -1.07, "r2SCAN+rVV10": -1.3}, "change_in_the_peak_traction_percent": {"r2SCAN": -14.1, "PBEsol": -14.3, "RPBE": -15.1, "r2SCAN+rVV10": -13.9}, "agreement_on_the_traction's_change": "The methods agree on the sign. They span 1.2 percentage points, or 8% of their mean size.", "relaxed_work_of_separation_J_per_m2": {"with_guests": {"r2SCAN": 4.91, "PBEsol": 5.25, "RPBE": 4.14, "r2SCAN+rVV10": 5.63}, "clean": {"r2SCAN": 5.74, "PBEsol": 6.12, "RPBE": 4.87, "r2SCAN+rVV10": 6.53}}, "peak_traction_GPa": {"with_guests": {"r2SCAN": 34.0, "PBEsol": 36.1, "RPBE": 29.6, "r2SCAN+rVV10": 36.2}, "clean": {"r2SCAN": 39.6, "PBEsol": 42.1, "RPBE": 34.9, "r2SCAN+rVV10": 42.0}}, "cut": {"bonds_broken_in_the_cell": "12 Ru–Ru of 2.64 Å", "outermost_atoms": "4 Ru on both faces", "gap_between_its_atomic_planes_ang": 2.13}, "perfect_crystal_r2SCAN": {"space_group": "P6_3/mmc (194)", "conventional_cell_to_which_the_indices_refer": {"a_ang": 2.704, "c_ang": 4.26, "gamma": 120.0}, "atoms": [{"element": "Ru", "neighbours_ang": "6 Ru at 2.641, 6 Ru at 2.704", "bader_charge_e": 0.0}]}, "guest_in_the_crystal_r2SCAN": {"distance_from_the_cut's_middle_ang": 1.07, "neighbours_ang": "6 Ru at 2.646, 6 Ru at 2.704", "bader_charge_e": 0.84, "expansion_along_the_normal_on_the_coarser_mesh_ang": -0.06, "that_on_the_finer_mesh_estimated_from_its_remaining_stress_ang": -0.02, "starts_on_the_coarser_mesh": [{"start": "one of the search's", "ended": "as the one given"}], "structure": {"cell_ang": [[5.408, 0.0, 0.0], [2.704, 4.684, 0.0], [0.0, 0.0, 16.979]], "atoms_ang": ["Ru -1.352 -0.771 1.082", "Ru -1.352 0.781 3.174", "Ru -1.352 -0.776 5.308", "Ru -1.352 0.781 7.428", "Ru -1.352 -0.776 9.549", "Ru -1.352 0.781 11.683", "Ru -1.352 -0.771 13.775", "Ru -0.008 1.557 1.082", "Ru -0.002 3.124 3.185", "Ru -0.004 1.559 5.308", "Ru 0.002 3.122 7.428", "Ru -0.004 1.559 9.549", "Ru -0.002 3.124 11.671", "Ru -0.008 1.557 13.775", "Ru -0.002 3.124 15.918", "Ru 1.352 -0.781 1.027", "Ru 1.352 0.778 3.185", "Ru 1.352 -0.781 5.289", "Ru 1.352 0.783 7.428", "Ru 1.352 -0.781 9.568", "Ru 1.352 0.778 11.671", "Ru 1.352 -0.781 13.830", "Ru 1.352 0.779 15.918", "Ru 2.712 1.557 1.082", "Ru 2.707 3.124 3.185", "Ru 2.708 1.559 5.308", "Ru 2.702 3.122 7.428", "Ru 2.708 1.559 9.549", "Ru 2.707 3.124 11.671", "Ru 2.712 1.557 13.775", "Ru 2.706 3.124 15.918", "Li -1.352 0.781 15.918"]}}, "guest_on_a_face_r2SCAN": {"face": "upper", "height_over_the_host's_outermost_atom_ang": 0.53, "neighbours_ang": "6 Ru at 2.755, 3 Ru at 2.960", "bader_charge_e": 0.86, "work_function_eV": {"upper_face": 4.42, "lower_face": 5.01}, "starts_on_the_coarser_mesh": [{"start": "one of the search's", "ended": "as the one given"}], "structure": {"cell_ang": [[5.408, 0.0, 0.0], [2.704, 4.684, 0.0], [0.0, 0.0, 27.4]], "atoms_ang": ["Ru -1.357 -0.787 6.336", "Ru -1.356 0.778 8.389", "Ru -1.355 -0.785 10.514", "Ru -1.352 0.780 12.641", "Ru -1.352 -0.781 14.771", "Ru -1.350 0.781 16.896", "Ru -1.348 -0.744 19.017", "Ru -0.003 1.559 6.335", "Ru -0.006 3.121 8.377", "Ru 0.000 1.560 10.514", "Ru 0.000 3.122 12.641", "Ru 0.000 1.561 14.771", "Ru 0.002 3.124 16.884", "Ru -0.027 1.545 19.014", "Ru 0.032 3.097 21.026", "Ru 1.347 -0.784 6.337", "Ru 1.348 0.775 8.377", "Ru 1.350 -0.783 10.517", "Ru 1.352 0.780 12.641", "Ru 1.352 -0.781 14.771", "Ru 1.355 0.781 16.884", "Ru 1.360 -0.776 18.996", "Ru 1.347 0.820 21.026", "Ru 2.697 1.559 6.336", "Ru 2.702 3.121 8.377", "Ru 2.700 1.560 10.514", "Ru 2.704 3.122 12.641", "Ru 2.704 1.561 14.771", "Ru 2.709 3.125 16.886", "Ru 2.738 1.546 19.017", "Ru 2.692 3.115 21.026", "Li -1.356 0.778 21.552"]}}, "clean_slab_r2SCAN": {"work_function_eV": 4.99, "largest_move_from_the_crystal's_sites_ang": 0.09}, "rigid_opening_with_guests_r2SCAN": {"columns": ["opening_ang", "energy_J_per_m2", "traction_GPa"], "rows": ["0 | 0.0 | -0.02", "0.25 | 0.41 | 27.6", "0.45 | 1.033 | 33.4", "0.54 | 1.336 | 34.0", "0.65 | 1.706 | 33.3", "0.9 | 2.497 | 29.7", "1.4 | 3.706 | 19.0", "2.2 | 4.688 | 7.36", "apart | 5.18 | –"]}, "rigid_opening_clean_r2SCAN": {"columns": ["opening_ang", "energy_J_per_m2", "traction_GPa"], "rows": ["0 | 0.0 | 0.15", "0.25 | 0.514 | 33.9", "0.45 | 1.261 | 39.5", "0.5 | 1.456 | 39.6", "0.65 | 2.04 | 38.6", "0.9 | 2.95 | 34.0", "1.4 | 4.334 | 21.6", "2.2 | 5.421 | 7.57", "apart | 5.916 | –"]}, "run_times": ["r²SCAN relaxation of the crystal, in VASP (2 atoms): 491 s on 16 vCPUs (AMD EPYC).", "a search of cuts and their faces on the learned potential PET-MAD (8 atoms): 147 s on 16 vCPUs (AMD EPYC).", "r²SCAN relaxation of a slab, in VASP (8 atoms): 353 s on 16 vCPUs (AMD EPYC).", "r²SCAN trial of moments, in VASP (8 atoms): 485 s on 16 vCPUs (AMD EPYC).", "r²SCAN relaxation of a slab, from a shake, in VASP (8 atoms): 817 s on 16 vCPUs (AMD EPYC).", "a search of faces in a wider cell on the learned potential PET-MAD (32 atoms): 318 s on 16 vCPUs (AMD EPYC).", "r²SCAN relaxation of a slab, in VASP, 2 runs (32 atoms): 569 to 4,245 s each on 32 vCPUs (AMD EPYC).", "r²SCAN trial of moments, in VASP (32 atoms): 3,075 s on 32 vCPUs (AMD EPYC).", "r²SCAN relaxation of a slab, from a shake, in VASP (32 atoms): 7,187 s on 32 vCPUs (AMD EPYC).", "a search of a guest's sites on the learned potential PET-MAD (32 atoms): 91 s on 16 vCPUs (AMD EPYC).", "r²SCAN single point of the closed cell, in VASP, 3 runs (32 atoms): 388 to 937 s each on 32 vCPUs (AMD EPYC, Intel Xeon).", "r²SCAN single point of a slab, in VASP, 4 runs (32 atoms): 1,122 to 3,985 s each on 32 vCPUs (AMD EPYC).", "r²SCAN single point of a partly opened cut, in VASP, 14 runs (32 atoms): 675 to 4,142 s each on 32 vCPUs (AMD EPYC, Intel Xeon).", "PBEsol relaxation of the crystal, in VASP (2 atoms): 73 s on 16 vCPUs (AMD EPYC).", "PBEsol single point of the closed cell, in VASP, 2 runs (32 atoms): 466 to 603 s each on 32 vCPUs (AMD EPYC).", "PBEsol single point of a slab, in VASP, 4 runs (32 atoms): 513 to 1,668 s each on 32 vCPUs (AMD EPYC, Intel Xeon).", "PBEsol single point of a partly opened cut, in VASP, 2 runs (32 atoms): 481 to 635 s each on 32 vCPUs (AMD EPYC).", "RPBE relaxation of the crystal, in VASP (2 atoms): 80 s on 16 vCPUs (AMD EPYC).", "RPBE single point of the closed cell, in VASP, 2 runs (32 atoms): 525 to 591 s each on 32 vCPUs (AMD EPYC).", "RPBE single point of a slab, in VASP, 4 runs (32 atoms): 513 to 1,720 s each on 32 vCPUs (AMD EPYC).", "RPBE single point of a partly opened cut, in VASP, 2 runs (32 atoms): 768 to 788 s each on 32 vCPUs (AMD EPYC, Intel Xeon).", "r²SCAN+rVV10 single point of the closed cell, in VASP, 2 runs (32 atoms): 766 to 1,076 s each on 32 vCPUs (AMD EPYC).", "r²SCAN+rVV10 single point of a slab, in VASP, 4 runs (32 atoms): 769 to 4,224 s each on 32 vCPUs (AMD EPYC).", "r²SCAN+rVV10 single point of a partly opened cut, in VASP, 2 runs (32 atoms): 952 to 1,291 s each on 32 vCPUs (Intel Xeon).", "r²SCAN relaxation of the crystal with its guest, in VASP (32 atoms): 1,222 s on 32 vCPUs (Intel Xeon)."]}